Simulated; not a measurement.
{"property": "segregation of a dopant, solute or vacancy to a planar fault", "host": "RuAl", "host_structure": "B2", "fault": "antiphase boundary on (1 1 0), with a shift of 1/2[1 -1 1]", "guest": "Si on a site of Al", "series": ["Guests on sites of Al at the antiphase boundary on (1 1 0), with a shift of 1/2[1 -1 1] in B2 RuAl"], "definition": "A segregation energy is that of the cell with the guest at a site, less that with it at the reference, 11.6 Å from the fault's middle. A negative one means that the fault binds the guest. As the clean fault relaxed, its two sides moved 0.6 Å sideways from the ideal structure's.", "method": "r²SCAN in our DFT code, with plane waves and PAW, in a fixed periodic cell of 132 sites, in which the faults lie 23 Å apart and the guest 8.4 Å from its images. The learned potential PET-MAD, which knows no charge, relaxed 15 starts, with the guest or its neighbours pushed off each site. r²SCAN relaxed every atom, from each ideal site, keeping each start's symmetry. The plane waves faded out smoothly about a cutoff of 450 eV, with Gaussian smearing of 0.2 eV, and energies are taken to zero width. It was relaxed on 3×3×1 k-points, and its energy is on 9×8×2. Our DFT code's search for lower electronic states ran on each final structure, on the coarser mesh, and included magnetic ones. PBEsol and RPBE repeated the main sites as single points on r²SCAN's structures, at 360 and 360 eV. The structures were scaled by 0.998 for PBEsol and 1.013 for RPBE, which brings the pure host to that functional's own volume. As one of a random few per cent, r²SCAN's single points were repeated in VASP 6.6.1, at 520 eV and from our DFT code's moments, on the coarser mesh and with our DFT code's change to the finer one added. There is no spin–orbit coupling, and no vibration or temperature. Neighbours are listed out to 3.15 Å, or to 1.22 times the nearest one's distance if that is more.", "known_errors": "These segregation energies haven't been checked against measurements. Wider or longer cells, or denser k-meshes, moved the energies of ten substitutional solutes in nonmagnetic elemental metals by 0.005 eV (5%) on average, and at most by 0.02. Larger cells weren't tried in compounds. A search with three times the starts and no symmetry changed one of 13 cases drawn at random, none of them an interstitial, by over 0.01 eV. That was Ni in TiN, by 0.06, which can leave its site in several directions. A metal's expansion is an estimate, corrected by the finer mesh's stress and a guessed stiffness, and can differ by 0.05 Å from its relaxed structure's.", "segregation_energy_on_the_site_nearest_the_fault's_middle_eV": {"r2SCAN": 0.307, "PBEsol": 0.264, "RPBE": 0.23, "r2SCAN in VASP": 0.301}, "agreement": "The methods agree on the sign. They span 0.077, or 28% of their mean size.", "lowest_site_near_the_fault": {"height_ang": -5.28, "segregation_energy_eV": {"r2SCAN": 0.026, "PBEsol": 0.02, "RPBE": 0.023, "r2SCAN in VASP": 0.025}}, "sites": [{"height_ang": -1.13, "segregation_energy_eV": {"r2SCAN": 0.307, "PBEsol": 0.264, "RPBE": 0.23, "r2SCAN in VASP": 0.301}, "r2SCAN": {"without_the_guest": {"neighbours_ang": "2 Ru at 2.525, 2 Ru at 2.578, 2 Ru at 2.598, 1 Ru at 2.761, 2 Al at 2.876, 1 Al at 2.922, 1 Al at 2.974, 2 Al at 2.983"}, "neighbours_ang": "2 Ru at 2.427, 2 Ru at 2.522, 2 Ru at 2.548, 1 Ru at 2.762, 1 Al at 2.913, 2 Al at 2.939, 1 Al at 2.948, 2 Al at 3.011", "move_off_the_site_ang": 0.08, "bader_charge_e": 0.49, "segregation_on_the_coarser_mesh_eV": 0.344}}, {"height_ang": -3.19, "segregation_energy_eV": {"r2SCAN": 0.168, "PBEsol": 0.16, "RPBE": 0.156, "r2SCAN in VASP": 0.166}, "r2SCAN": {"without_the_guest": {"neighbours_ang": "2 Ru at 2.574, 4 Ru at 2.583, 2 Ru at 2.670, 1 Al at 2.922, 1 Al at 2.965, 2 Al at 2.976, 2 Al at 2.983"}, "neighbours_ang": "2 Ru at 2.501, 2 Ru at 2.525, 2 Ru at 2.530, 1 Ru at 2.641, 1 Ru at 2.647, 1 Al at 2.967, 1 Al at 2.985, 1 Al at 2.994, 2 Al at 3.018, 1 Al at 3.027", "move_off_the_site_ang": 0.03, "segregation_on_the_coarser_mesh_eV": 0.202}}, {"height_ang": -5.28, "segregation_energy_eV": {"r2SCAN": 0.026, "PBEsol": 0.02, "RPBE": 0.023, "r2SCAN in VASP": 0.025}, "r2SCAN": {"without_the_guest": {"neighbours_ang": "4 Ru at 2.583, 4 Ru at 2.588, 1 Al at 2.965, 2 Al at 2.979, 3 Al at 2.984"}, "neighbours_ang": "4 Ru at 2.525, 2 Ru at 2.530, 2 Ru at 2.539, 1 Al at 3.000, 1 Al at 3.007, 2 Al at 3.016, 2 Al at 3.021", "move_off_the_site_ang": 0.01, "segregation_on_the_coarser_mesh_eV": 0.052}}, {"height_ang": -9.5, "segregation_energy_eV": {"r2SCAN": -0.008}, "r2SCAN": {"without_the_guest": {"neighbours_ang": "8 Ru at 2.583, 4 Al at 2.983, 2 Al at 2.987"}, "neighbours_ang": "4 Ru at 2.521, 4 Ru at 2.527, 2 Al at 3.014, 3 Al at 3.022, 1 Al at 3.026", "move_off_the_site_ang": 0.01, "segregation_on_the_coarser_mesh_eV": -0.006}}, {"height_ang": -11.61, "role": "the reference", "stands_at_eV": 0.0, "r2SCAN": {"without_the_guest": {"neighbours_ang": "8 Ru at 2.584, 6 Al at 2.982"}, "neighbours_ang": "4 Ru at 2.522, 4 Ru at 2.527, 4 Al at 3.017, 2 Al at 3.022", "move_off_the_site_ang": 0.0}}], "relaxation_volume_at_the_reference_from_the_cell's_pressure_r2SCAN_ang3": -2.2, "clean_fault_r2SCAN": {"energy_mJ_per_m2": 610, "expansion_along_the_normal_ang": 0.17, "volume_for_each_site_ang3": 13.37}, "perfect_crystal_r2SCAN": {"space_group": "Pm-3m (221)", "unstrained_cell_to_which_the_indices_refer": {"a_ang": 2.983, "b_ang": 2.983, "c_ang": 2.983, "alpha": 90.0, "beta": 90.0, "gamma": 90.0}, "bulk_modulus_at_fixed_shape_and_sites_GPa": 220}, "structures_r2SCAN": {"about": "The atoms are those nearest the guest, in Å from it, with z along the fault's normal.", "cell_ang": [[0.0, 8.438, 0.0], [-8.95, 0.0, 0.0], [-1.492, 0.559, 23.374]], "at_a_height_of_-1.13_ang": ["Si 0.000 0.000 0.000", "Ru 1.470 -0.018 -1.929", "Ru -1.475 -0.018 -1.930", "Ru -1.453 2.047 0.229", "Ru 1.455 2.049 0.231", "Ru -1.474 -2.066 0.218", "Ru 1.477 -2.066 0.219", "Ru -0.008 -1.517 2.308", "Al -0.002 2.108 -2.011", "Al -0.002 -2.145 -2.010", "Al 1.483 0.560 2.475", "Al -1.500 0.561 2.476", "Al -3.010 0.017 0.080", "Al 3.011 0.017 0.080", "Ru -0.009 2.698 2.332", "Al -0.001 -0.004 -4.075", "Ru 2.976 -1.538 2.319", "Ru -2.992 -1.539 2.320", "Al 2.978 2.090 -1.985", "Al -2.982 2.090 -1.985", "Al 2.983 -2.125 -1.989", "Al -2.987 -2.125 -1.989", "Al -0.001 -4.202 0.083", "Ru -0.006 0.596 4.510", "Ru 2.969 2.682 2.315", "Ru -2.986 2.683 2.314", "Al 1.481 -3.649 2.482", "Al -1.496 -3.649 2.482"], "at_the_reference": ["Si 0.000 0.000 0.000", "Ru -1.455 -0.003 2.057", "Ru 1.455 0.003 -2.057", "Ru 1.461 -0.003 2.058", "Ru -1.461 0.003 -2.058", "Ru 1.458 -2.064 0.000", "Ru 1.458 2.064 0.001", "Ru -1.458 -2.064 -0.001", "Ru -1.458 2.064 0.000", "Al -0.001 -2.135 -2.130", "Al 0.001 2.135 2.130", "Al 0.001 -2.138 2.131", "Al -0.001 2.138 -2.131", "Al 3.022 0.000 0.000", "Al -3.022 0.000 0.000", "Al 2.975 -2.102 -2.098", "Al -2.975 2.102 2.098", "Al 0.003 0.000 4.206", "Al -0.003 0.000 -4.206", "Al 2.976 2.105 -2.098", "Al -2.976 -2.105 2.098", "Al 2.979 2.102 2.099", "Al -2.979 -2.102 -2.099", "Al 2.979 -2.106 2.099", "Al -2.979 2.106 -2.099", "Al 0.000 4.219 0.000"]}, "run_times": ["r²SCAN relaxation of the perfect crystal, in our DFT code (2 atoms): 15 s on 8 vCPUs (AMD EPYC).", "a search of a boundary's structures on the learned potential PET-MAD (22 atoms): 35 s on 16 vCPUs (Intel Xeon).", "r²SCAN relaxation of a fault, with single points of it and of the perfect crystal, in our DFT code (22 atoms): 581 s on 16 vCPUs (AMD EPYC).", "a search of a guest's sites and forms on the learned potential PET-MAD (132 atoms): 45 s on 16 vCPUs (AMD EPYC).", "r²SCAN runs of the wide cell without a guest, in our DFT code, 2 runs (132 atoms): 257 to 456 s each on 16 vCPUs (AMD EPYC).", "r²SCAN relaxation and single point of a guest at one site, in our DFT code, 5 runs (132 atoms): 1,174 to 2,164 s each on 16 vCPUs (AMD EPYC, Intel Xeon).", "PBEsol search for the perfect crystal's volume, in our DFT code (2 atoms): 6 s on 8 vCPUs (AMD EPYC).", "PBEsol single points on r²SCAN's structures, in our DFT code, 4 runs (132 atoms): 343 to 635 s each on 16 vCPUs (AMD EPYC, Intel Xeon).", "RPBE search for the perfect crystal's volume, in our DFT code (2 atoms): 9 s on 8 vCPUs (AMD EPYC).", "RPBE single points on r²SCAN's structures, in our DFT code, 4 runs (132 atoms): 362 to 595 s each on 16 vCPUs (AMD EPYC, Intel Xeon)."]}